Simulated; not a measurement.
{"formula": "FrYS2", "space_group": "R-3m", "property": "band gap", "method": {"name": "HSE06, without phonons or spin–orbit coupling, but for the values that name the coupling", "program": "dft", "known_error": "In our tests on 150 semiconductors to which it gave 1 to 4 eV, HSE06 missed the measured gap by 0.3 eV on average, and was up to about 1 eV too narrow in ionic ones."}, "notes": ["The change that spin–orbit coupling makes to the gap is from HSE06 made self-consistent with it.", "In our tests on 16 gaps under 4 eV, HSE06 with the coupling was 0.2 eV narrower than measured on average, and it can be 1 eV narrower in an ionic crystal.", "Coordinates of k are in the reciprocal axes of the conventional cell.", "The remaining notes are on the crystal's structure and ground state.", "Nearly all the compounds of Fr from which the hull is built are copies of like elements' compounds, so a missing competing phase is likelier than usual."], "values": {"band_gap_eV": 3.02, "gap_type": "indirect", "valence_top_at": "Γ", "conduction_bottom_at": "zone-boundary point k = (0, 0.5, 1)", "least_direct_gap_eV": 3.51, "least_direct_gap_at": "Γ", "band_gap_with_spin_orbit_eV": 2.93, "least_direct_gap_with_spin_orbit_eV": 3.42}, "structure": {"cell": {"a": 4.078, "c": 24.515}, "sites": [["Fr", "3a", 0, 0, 0], ["Y", "3b", 0, 0, 0.5], ["S", "6c", 0, 0, 0.2263]], "relaxed_in": "r²SCAN+rVV10", "starting_structure": "a guess, made by putting other elements into another crystal's structure, with its cell estimated from like compounds, by learned potentials and a fit to DFT's volumes"}, "ground_state": {"method": "r²SCAN+rVV10", "program": "dft", "energy_above_hull_meV_per_atom": 0, "band_gap_eV": 2.44, "band_gap_with_spin_orbit_eV": 2.36, "magnetic_order": "none"}, "run_times": {"this_property": ["HSE06 single point with band energies (4 atoms, 100 k-points, bands at 1 k-point): 9 s on 16 vCPUs (Intel Xeon).", "HSE06 single point (4 atoms, 32 k-points): 5 s on 16 vCPUs (Intel Xeon).", "HSE06+SOC single point (4 atoms, 32 k-points): 77 s on 16 vCPUs (Intel Xeon).", "Together these used 24 vCPU-minutes."]}}